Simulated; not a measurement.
{"material": "F-43m BeSe(110) on Pca2₁ PtGeSe(010)", "family": "junctions of semiconductors and insulators", "design": {"substrate": "PtGeSe", "film": "BeSe", "fit": 1}, "method": "One abrupt interface between two stoichiometric slabs in vacuum, at 0 K, with the film strained to the substrate. Indices are on the axes of each space group's standard setting. Each crystal was relaxed beforehand in r²SCAN+rVV10 in VASP. The learned potential PET-MAD ranked its faces and endings, and with D3 chose the arrangement, and but for magnetic metals and some other magnets set the film's thinning and inner displacements and each slab's far face, which DFT holds as they are. r²SCAN+rVV10 in our DFT code (PAW, 480 eV, dipole correction) relaxed up to 6 Å on each side of the interface, and the same atoms of each slab alone, for up to three pairs of endings. The values are those of the pair with the highest work of separation less the cost of its two cuts, which is the potential's less what the bare slabs gain in DFT. Band edges are those of the unstrained bulk crystals in HSE06, plus any spin–orbit shift from r²SCAN in VASP, lined up by the atoms' potentials in each slab's middle, and followed to the interface along any field there.", "check_against_measurements": {"summary": "The valence offsets were compared with published measurements on 103 pairs, whatever face was measured, and the conduction offsets on 40, many of them derived from measured gaps. They were 0.91 and 0.93 eV off (root mean square). Half of the valence offsets were within 0.38 eV, but 19 missed by over 1 eV, and the worst by 3.9 eV. Sorted afterwards, those with a face that is said to be made neutral by a partly filled plane, or with a warning of a field, did no better than predicting no change, and those with a gap of over 6 eV were about 1.2 eV off. The work and the dipole are unchecked. About a fifth of the library was added after this comparison: most of its magnets, ordered alloys and semimetals, every crystal of over 24 atoms, and those with Pr, Nd or a noble gas.", "properties": {"valence offset": {"bar": "missed, with a mean error in a change of 0.92 eV, against a bar of 0.35 and 1.76 for predicting no change", "least_change_taken_as_resolved": "0.95 eV"}, "conduction offset": {"bar": "missed, with a mean error in a change of 0.70 eV, against a bar of 0.35 and 1.42 for predicting no change", "least_change_taken_as_resolved": "0.95 eV"}}}, "known_limit": "Our DFT code often warns that a k-mesh, which is shifted off Γ, lacks the crystal's symmetry. For 107 bulk crystals with that warning, the HSE06 gaps were within 0.1 eV of VASP's. Its effect on the slabs is untested.", "warnings": ["Nothing tests how far the two crystals would react in time, or whether this interface could be grown. Other faces, endings or oxygen contents can give very different values."], "substrate": {"formula": "PtGeSe", "space_group": "Pca2_1", "lattice_lengths_A": [6.037, 6.093, 6.01], "face": "(010)", "cells_in_the_ending": 1, "outer_planes_before_relaxing": "Se₂, Pt₂ at 0.8 Å, Ge₂ at 1.5 Å, Ge₂ at 3.0 Å", "on_the_relaxed_bare_face": "each element's outermost atom lies at a depth of 0.0 Å for Se, 0.9 Å for Pt and 1.4 Å for Ge", "hse06_gap_eV": 0.9, "r2scan_rvv10_gap_without_spin_orbit_coupling_eV": 0.67, "spin_orbit_coupling_included": true, "bare_ionisation_energy_eV": 5.89, "bare_electron_affinity_eV": 4.99}, "film": {"formula": "BeSe", "space_group": "F-43m", "lattice_lengths_A": [5.156, 5.156, 5.156], "face": "(110)", "cells_in_the_ending": 1, "outer_planes_before_relaxing": "BeSe, BeSe at 1.8 Å", "on_the_relaxed_bare_face": "each element's outermost atom lies at a depth of 0.0 Å for Se and 0.6 Å for Be", "note": "The lattice lengths are the unstrained crystal's, and the bare levels the strained film's.", "hse06_gap_eV": 3.34, "r2scan_rvv10_gap_without_spin_orbit_coupling_eV": 3.06, "spin_orbit_coupling_included": true, "bare_ionisation_energy_eV": 6.32, "bare_electron_affinity_eV": 2.99}, "fit": "6 cells of BeSe(110) on 3 of PtGeSe(010), with [1-1-2] along [100], in 108.9 Å² and 264 atoms; the film is strained by +0.9% and −4.4% in the plane and +1.3% along its normal", "values": {"valence_offset_eV": -0.82, "conduction_offset_eV": 1.62, "work_of_separation_J_per_m2": 0.25, "shortest_distance_across_A": 2.2, "interface_dipole_eV": -0.39, "alignment": "straddling (type I), with the lower conduction edge in PtGeSe and the higher valence edge in PtGeSe"}, "standard_errors": {}, "definitions": {"valence_offset_eV": "The film's valence edge less the substrate's.", "conduction_offset_eV": "The film's conduction edge less the substrate's.", "work_of_separation_J_per_m2": "The energy to part the interface into two relaxed slabs, with the film still strained.", "shortest_distance_across_A": "The shortest distance between an atom of the substrate and one of the film.", "interface_dipole_eV": "How far joining raises the film's levels against the substrate's, from where a common vacuum level puts them."}, "search": ["the learned potential PET-MAD, with D3's dispersion, relaxed 32 placings, and has a work of separation of 0.39 J/m² for this one", "PtGeSe ends, before relaxing and in one cell of its face, in Se₂, Pt₂ at 0.8 Å, Ge₂ at 1.5 Å, Ge₂ at 3.0 Å", "BeSe ends, before relaxing and in one cell of its face, in BeSe, BeSe at 1.8 Å"], "other_endings": [], "bonding": "shortest distance across 2.20 Å (Be–Se, the film's atom first); contacts within 1.17 times their covalent radii and 0.7 Å of both atoms' shortest: Be–Se 3.7 per nm² at 2.20–2.31 Å, Be–Pt 1.8 per nm² at 2.39–2.41 Å, Se–Se 1.8 per nm² at 2.42 Å, Se–Pt 3.7 per nm² at 2.71–2.89 Å", "structure": {"cell_A": [[0.0, 6.037, 0.0], [-18.03, 0.0, 0.0], [0.0, 0.0, 56.0]], "symbols": "Se Se Pt Pt Ge Ge Ge Ge Pt Pt Se Se Se Se Pt Pt Ge Ge Ge Ge Pt Pt Se Se Se Se Pt Pt Ge Ge Ge Ge Pt Pt Se Se Se Se Pt Pt Ge Ge Ge Ge Pt Pt Se Se Se Se Pt Pt Ge Ge Ge Ge Pt Pt Se Se Se Se Pt Pt Ge Ge Ge Ge Pt Pt Se Se Se Se Pt Pt Ge Ge Ge Ge Pt Pt Se Se Se Se Pt Pt Ge Ge Ge Ge Pt Pt Se Se Se Se Pt Pt Ge Ge Ge Ge Pt Pt Se Se Se Se Pt Pt Ge Ge Ge Ge Pt Pt Se Se Se Se Pt Pt Ge Ge Ge Ge Pt Pt Se Se Se Se Pt Pt Ge Ge Ge Ge Pt Pt Se Se Be Se Be Se Be Se Be Se Be Se Be Se Be Se Be Se Be Se Be Se Be Se Be Se Be Se Be Se Be Se Be Se Be Se Be Se Be Se Be Se Be Se Be Se Be Se Be Se Be Se Be Se Be Se Be Se Be Se Be Se Be Se Be Se Be Se Be Se Be Se Be Se Be Se Be Se Be Se Be Se Be Se Be Se Be Se Be Se Be Se Be Se Be Se Be Se Be Se Be Se Be Se Be Se Be Se Be Se Be Se Be Se Be Se Be Se Be Se Be Se", "substrate_atoms": 144, "positions_from_the_learned_potential_A": [[-8.31, 5.34, 7.36], [-11.31, 3.72, 7.36], [-12.04, 6.03, 8.24], [-9.04, 3.03, 8.24], [-9.74, 0.7, 8.77], [-6.73, 2.32, 8.77], [-6.77, 5.31, 10.42], [-9.77, 3.74, 10.42], [-9.02, 6.0, 11.07], [-12.03, 3.06, 11.07], [-11.34, 0.71, 11.82], [-8.33, 2.31, 11.82], [-8.32, 5.33, 13.49], [-11.33, 3.72, 13.49], [-12.0, 0.05, 14.25], [-8.99, 2.97, 14.25], [-9.72, 0.72, 14.95], [-6.72, 2.3, 14.95], [-6.72, 5.32, 16.47], [-9.72, 3.73, 16.47], [-8.99, 5.98, 17.17], [-12.0, 3.07, 17.17], [-11.33, 0.7, 17.92], [-8.32, 2.32, 17.92], [-8.32, 5.33, 19.59], [-11.33, 3.72, 19.59], [-12.0, 0.05, 20.34], [-8.99, 2.97, 20.34], [-9.72, 0.72, 21.04], [-6.72, 2.3, 21.04], [-6.72, 5.32, 22.56], [-9.72, 3.73, 22.56], [-8.99, 5.98, 23.26], [-12.0, 3.07, 23.26], [-11.33, 0.7, 24.02], [-8.32, 2.32, 24.02], [-8.31, 5.36, 25.68], [-11.32, 3.79, 25.67], [-12.01, 0.13, 26.42], [-8.99, 3.01, 26.42], [-9.73, 0.75, 27.1], [-6.72, 2.27, 27.03], [-6.85, 5.13, 28.74], [-9.78, 3.85, 28.63], [-9.03, 5.98, 29.45], [-12.01, 3.28, 29.31], [-11.31, 0.98, 30.05], [-8.28, 2.23, 29.91], [-2.3, 5.34, 7.36], [-5.3, 3.72, 7.36], [-6.03, 6.03, 8.24], [-3.03, 3.03, 8.24], [-3.73, 0.7, 8.77], [-0.72, 2.32, 8.77], [-0.76, 5.31, 10.42], [-3.76, 3.74, 10.42], [-3.01, 6.0, 11.07], [-6.02, 3.06, 11.07], [-5.33, 0.71, 11.82], [-2.32, 2.31, 11.82], [-2.31, 5.33, 13.49], [-5.32, 3.72, 13.49], [-5.99, 0.05, 14.25], [-2.98, 2.97, 14.25], [-3.71, 0.72, 14.95], [-0.71, 2.3, 14.95], [-0.71, 5.32, 16.47], [-3.71, 3.73, 16.47], [-2.98, 5.98, 17.17], [-5.99, 3.07, 17.17], [-5.32, 0.7, 17.92], [-2.31, 2.32, 17.92], [-2.31, 5.33, 19.59], [-5.32, 3.72, 19.59], [-5.99, 0.05, 20.34], [-2.98, 2.97, 20.34], [-3.71, 0.72, 21.04], [-0.71, 2.3, 21.04], [-0.71, 5.32, 22.56], [-3.71, 3.73, 22.56], [-2.98, 5.98, 23.26], [-5.99, 3.07, 23.26], [-5.32, 0.7, 24.02], [-2.31, 2.32, 24.02], [-2.29, 5.27, 25.66], [-5.29, 3.7, 25.69], [-5.98, 6.03, 26.49], [-2.97, 2.9, 26.45], [-3.67, 0.64, 27.08], [-0.69, 2.25, 27.13], [-0.67, 5.17, 28.62], [-3.71, 3.6, 28.72], [-2.94, 5.84, 29.28], [-5.97, 2.95, 29.35], [-5.25, 0.6, 29.85], [-2.28, 2.14, 30.12], [-14.32, 5.34, 7.36], [-17.32, 3.72, 7.36], [-0.02, 6.03, 8.24], [-15.05, 3.03, 8.24], [-15.75, 0.7, 8.77], [-12.74, 2.32, 8.77], [-12.78, 5.31, 10.42], [-15.78, 3.74, 10.42], [-15.03, 6.0, 11.07], [-0.01, 3.06, 11.07], [-17.35, 0.71, 11.82], [-14.34, 2.31, 11.82], [-14.33, 5.33, 13.49], [-17.34, 3.72, 13.49], [-18.01, 0.05, 14.25], [-15.0, 2.97, 14.25], [-15.73, 0.72, 14.95], [-12.73, 2.3, 14.95], [-12.73, 5.32, 16.47], [-15.73, 3.73, 16.47], [-15.0, 5.98, 17.17], [-18.01, 3.07, 17.17], [-17.34, 0.7, 17.92], [-14.33, 2.32, 17.92], [-14.33, 5.33, 19.59], [-17.34, 3.72, 19.59], [-18.01, 0.05, 20.34], [-15.0, 2.97, 20.34], [-15.73, 0.72, 21.04], [-12.73, 2.3, 21.04], [-12.73, 5.32, 22.56], [-15.73, 3.73, 22.56], [-15.0, 5.98, 23.26], [-18.01, 3.07, 23.26], [-17.34, 0.7, 24.02], [-14.33, 2.32, 24.02], [-14.34, 5.37, 25.68], [-17.35, 3.69, 25.67], [-17.99, 0.0, 26.42], [-15.01, 3.02, 26.41], [-15.74, 0.76, 27.1], [-12.73, 2.4, 27.1], [-12.76, 5.53, 28.67], [-15.79, 3.86, 28.61], [-15.03, 0.1, 29.35], [-17.98, 2.92, 29.38], [-17.38, 0.45, 30.15], [-14.33, 2.61, 29.96], [-0.17, 1.61, 48.08], [-17.26, 5.82, 48.64], [-17.97, 4.93, 46.72], [-17.21, 2.88, 46.64], [-17.99, 1.91, 44.8], [-17.22, 5.9, 44.83], [-17.98, 4.93, 42.98], [-17.21, 2.89, 42.98], [-17.98, 1.91, 41.14], [-17.21, 5.91, 41.14], [-17.98, 4.93, 39.29], [-17.21, 2.89, 39.29], [-17.98, 1.91, 37.44], [-17.21, 5.91, 37.44], [-18.0, 4.99, 35.62], [-17.2, 2.96, 35.64], [-17.92, 2.1, 33.74], [-17.21, 0.02, 33.85], [-17.96, 5.24, 32.0], [-17.16, 3.2, 31.91], [-3.17, 3.62, 48.08], [-2.24, 1.8, 48.64], [-2.95, 0.91, 46.72], [-2.19, 4.9, 46.64], [-2.96, 3.92, 44.8], [-2.2, 1.88, 44.83], [-2.96, 0.9, 42.98], [-2.19, 4.9, 42.98], [-2.96, 3.92, 41.14], [-2.19, 1.88, 41.14], [-2.96, 0.9, 39.29], [-2.19, 4.9, 39.29], [-2.96, 3.92, 37.44], [-2.19, 1.88, 37.44], [-2.94, 0.97, 35.61], [-2.2, 4.98, 35.61], [-2.91, 4.1, 33.71], [-2.11, 2.08, 33.85], [-2.79, 1.12, 32.07], [-2.15, 5.11, 31.85], [-9.18, 1.61, 48.08], [-8.25, 5.82, 48.64], [-8.96, 4.93, 46.72], [-8.2, 2.88, 46.64], [-8.97, 1.91, 44.8], [-8.21, 5.9, 44.83], [-8.96, 4.93, 42.98], [-8.2, 2.89, 42.98], [-8.96, 1.91, 41.14], [-8.2, 5.91, 41.14], [-8.96, 4.93, 39.29], [-8.2, 2.89, 39.29], [-8.96, 1.91, 37.44], [-8.2, 5.91, 37.44], [-8.98, 4.93, 35.58], [-8.19, 2.89, 35.58], [-9.05, 1.85, 33.82], [-8.24, 5.9, 33.64], [-9.15, 5.02, 31.66], [-8.13, 3.07, 32.13], [-6.18, 5.63, 48.08], [-5.24, 3.81, 48.64], [-5.95, 2.92, 46.72], [-5.19, 0.87, 46.64], [-5.97, 5.93, 44.8], [-5.2, 3.89, 44.83], [-5.96, 2.92, 42.98], [-5.19, 0.87, 42.98], [-5.96, 5.93, 41.14], [-5.19, 3.89, 41.14], [-5.96, 2.92, 39.29], [-5.19, 0.87, 39.29], [-5.96, 5.93, 37.44], [-5.19, 3.89, 37.44], [-5.95, 2.96, 35.58], [-5.19, 0.92, 35.6], [-6.02, 5.95, 33.83], [-5.14, 3.99, 33.69], [-5.91, 3.09, 31.8], [-5.06, 1.09, 32.21], [-12.19, 3.62, 48.08], [-11.25, 1.8, 48.64], [-11.96, 0.91, 46.72], [-11.2, 4.9, 46.64], [-11.98, 3.92, 44.8], [-11.21, 1.88, 44.83], [-11.97, 0.9, 42.98], [-11.2, 4.9, 42.98], [-11.97, 3.92, 41.14], [-11.2, 1.88, 41.14], [-11.97, 0.9, 39.29], [-11.2, 4.9, 39.29], [-11.97, 3.92, 37.44], [-11.2, 1.88, 37.44], [-11.96, 0.8, 35.65], [-11.2, 4.8, 35.58], [-11.99, 3.7, 33.78], [-11.23, 1.66, 33.75], [-12.08, 0.44, 32.04], [-11.3, 4.45, 31.86], [-15.19, 5.63, 48.08], [-14.26, 3.81, 48.64], [-14.97, 2.92, 46.72], [-14.21, 0.87, 46.64], [-14.98, 5.93, 44.8], [-14.22, 3.89, 44.83], [-14.97, 2.92, 42.98], [-14.21, 0.87, 42.98], [-14.97, 5.93, 41.14], [-14.21, 3.89, 41.14], [-14.97, 2.92, 39.29], [-14.21, 0.87, 39.29], [-14.97, 5.93, 37.44], [-14.21, 3.89, 37.44], [-14.97, 2.83, 35.66], [-14.19, 0.79, 35.63], [-15.01, 5.74, 33.88], [-14.21, 3.7, 33.81], [-15.0, 2.59, 32.07], [-14.28, 0.48, 32.03]], "relaxed_positions_A": [[-8.31, 5.34, 7.36], [-11.31, 3.72, 7.36], [-12.04, 6.03, 8.24], [-9.04, 3.03, 8.24], [-9.74, 0.7, 8.77], [-6.73, 2.32, 8.77], [-6.77, 5.31, 10.42], [-9.77, 3.74, 10.42], [-9.02, 6.0, 11.07], [-12.03, 3.06, 11.07], [-11.34, 0.71, 11.82], [-8.33, 2.31, 11.82], [-8.32, 5.33, 13.49], [-11.33, 3.72, 13.49], [-12.0, 0.05, 14.25], [-8.99, 2.97, 14.25], [-9.72, 0.72, 14.95], [-6.72, 2.3, 14.95], [-6.72, 5.32, 16.47], [-9.72, 3.73, 16.47], [-8.99, 5.98, 17.17], [-12.0, 3.07, 17.17], [-11.33, 0.7, 17.92], [-8.32, 2.32, 17.92], [-8.32, 5.33, 19.59], [-11.33, 3.72, 19.59], [-12.0, 0.05, 20.34], [-8.99, 2.97, 20.34], [-9.72, 0.72, 21.04], [-6.72, 2.3, 21.04], [-6.72, 5.32, 22.56], [-9.72, 3.73, 22.56], [-8.99, 5.98, 23.26], [-12.0, 3.07, 23.26], [-11.33, 0.7, 24.02], [-8.32, 2.32, 24.02], [-8.32, 5.36, 25.68], [-11.32, 3.81, 25.66], [-12.0, 0.16, 26.42], [-9.0, 2.99, 26.4], [-9.71, 0.75, 27.14], [-6.74, 2.26, 27.07], [-6.83, 5.13, 28.75], [-9.74, 3.81, 28.63], [-8.99, 5.94, 29.45], [-12.0, 3.29, 29.32], [-11.29, 0.99, 30.07], [-8.24, 2.17, 29.93], [-2.3, 5.34, 7.36], [-5.3, 3.72, 7.36], [-6.03, 6.03, 8.24], [-3.03, 3.03, 8.24], [-3.73, 0.7, 8.77], [-0.72, 2.32, 8.77], [-0.76, 5.31, 10.42], [-3.76, 3.74, 10.42], [-3.01, 6.0, 11.07], [-6.02, 3.06, 11.07], [-5.33, 0.71, 11.82], [-2.32, 2.31, 11.82], [-2.31, 5.33, 13.49], [-5.32, 3.72, 13.49], [-5.99, 0.05, 14.25], [-2.98, 2.97, 14.25], [-3.71, 0.72, 14.95], [-0.71, 2.3, 14.95], [-0.71, 5.32, 16.47], [-3.71, 3.73, 16.47], [-2.98, 5.98, 17.17], [-5.99, 3.07, 17.17], [-5.32, 0.7, 17.92], [-2.31, 2.32, 17.92], [-2.31, 5.33, 19.59], [-5.32, 3.72, 19.59], [-5.99, 0.05, 20.34], [-2.98, 2.97, 20.34], [-3.71, 0.72, 21.04], [-0.71, 2.3, 21.04], [-0.71, 5.32, 22.56], [-3.71, 3.73, 22.56], [-2.98, 5.98, 23.26], [-5.99, 3.07, 23.26], [-5.32, 0.7, 24.02], [-2.31, 2.32, 24.02], [-2.29, 5.27, 25.66], [-5.3, 3.68, 25.67], [-6.0, 6.04, 26.47], [-2.98, 2.9, 26.46], [-3.69, 0.64, 27.08], [-0.7, 2.25, 27.13], [-0.65, 5.18, 28.63], [-3.7, 3.6, 28.73], [-2.91, 5.83, 29.28], [-5.96, 2.97, 29.36], [-5.22, 0.62, 29.83], [-2.24, 2.13, 30.12], [-14.32, 5.34, 7.36], [-17.32, 3.72, 7.36], [-0.02, 6.03, 8.24], [-15.05, 3.03, 8.24], [-15.75, 0.7, 8.77], [-12.74, 2.32, 8.77], [-12.78, 5.31, 10.42], [-15.78, 3.74, 10.42], [-15.03, 6.0, 11.07], [-0.01, 3.06, 11.07], [-17.35, 0.71, 11.82], [-14.34, 2.31, 11.82], [-14.33, 5.33, 13.49], [-17.34, 3.72, 13.49], [-18.01, 0.05, 14.25], [-15.0, 2.97, 14.25], [-15.73, 0.72, 14.95], [-12.73, 2.3, 14.95], [-12.73, 5.32, 16.47], [-15.73, 3.73, 16.47], [-15.0, 5.98, 17.17], [-18.01, 3.07, 17.17], [-17.34, 0.7, 17.92], [-14.33, 2.32, 17.92], [-14.33, 5.33, 19.59], [-17.34, 3.72, 19.59], [-18.01, 0.05, 20.34], [-15.0, 2.97, 20.34], [-15.73, 0.72, 21.04], [-12.73, 2.3, 21.04], [-12.73, 5.32, 22.56], [-15.73, 3.73, 22.56], [-15.0, 5.98, 23.26], [-18.01, 3.07, 23.26], [-17.34, 0.7, 24.02], [-14.33, 2.32, 24.02], [-14.33, 5.37, 25.68], [-17.35, 3.7, 25.67], [-17.99, 0.01, 26.42], [-15.01, 3.03, 26.41], [-15.74, 0.77, 27.1], [-12.72, 2.42, 27.1], [-12.73, 5.55, 28.66], [-15.77, 3.87, 28.61], [-15.02, 0.11, 29.34], [-17.98, 2.93, 29.36], [-17.35, 0.46, 30.17], [-14.31, 2.59, 29.97], [-0.18, 1.59, 48.12], [-17.27, 5.81, 48.68], [-17.98, 4.92, 46.76], [-17.22, 2.87, 46.68], [-17.99, 1.89, 44.84], [-17.23, 5.89, 44.87], [-17.99, 4.91, 43.02], [-17.22, 2.87, 43.02], [-17.99, 1.89, 41.18], [-17.22, 5.89, 41.18], [-17.99, 4.91, 39.33], [-17.22, 2.87, 39.33], [-17.99, 1.89, 37.48], [-17.22, 5.89, 37.48], [-18.0, 4.98, 35.65], [-17.21, 2.94, 35.67], [-17.93, 2.08, 33.77], [-17.22, -0.0, 33.88], [-17.95, 5.23, 32.0], [-17.17, 3.17, 31.93], [-3.18, 3.61, 48.12], [-2.24, 1.78, 48.68], [-2.95, 0.89, 46.76], [-2.19, 4.88, 46.68], [-2.97, 3.9, 44.84], [-2.2, 1.86, 44.87], [-2.96, 0.89, 43.02], [-2.19, 4.88, 43.02], [-2.96, 3.91, 41.18], [-2.19, 1.87, 41.18], [-2.96, 0.89, 39.33], [-2.19, 4.88, 39.33], [-2.96, 3.91, 37.48], [-2.19, 1.87, 37.48], [-2.95, 0.96, 35.63], [-2.2, 4.96, 35.65], [-2.92, 4.09, 33.74], [-2.12, 2.06, 33.87], [-2.81, 1.12, 32.07], [-2.16, 5.11, 31.87], [-9.19, 1.59, 48.12], [-8.25, 5.81, 48.68], [-8.96, 4.92, 46.76], [-8.2, 2.87, 46.68], [-8.98, 1.89, 44.84], [-8.21, 5.89, 44.87], [-8.97, 4.91, 43.02], [-8.2, 2.87, 43.02], [-8.97, 1.89, 41.18], [-8.2, 5.89, 41.18], [-8.97, 4.91, 39.33], [-8.2, 2.87, 39.33], [-8.97, 1.89, 37.48], [-8.2, 5.89, 37.48], [-8.98, 4.92, 35.6], [-8.2, 2.88, 35.63], [-9.04, 1.85, 33.84], [-8.25, 5.88, 33.68], [-9.15, 4.99, 31.63], [-8.14, 3.07, 32.18], [-6.19, 5.62, 48.12], [-5.25, 3.79, 48.68], [-5.96, 2.91, 46.76], [-5.2, 0.86, 46.68], [-5.97, 5.92, 44.84], [-5.21, 3.87, 44.87], [-5.97, 2.9, 43.02], [-5.2, 0.86, 43.02], [-5.97, 5.92, 41.18], [-5.2, 3.88, 41.18], [-5.97, 2.9, 39.33], [-5.2, 0.86, 39.33], [-5.97, 5.92, 37.48], [-5.2, 3.88, 37.48], [-5.96, 2.94, 35.6], [-5.2, 0.9, 35.63], [-6.04, 5.93, 33.84], [-5.15, 3.97, 33.73], [-5.91, 3.1, 31.76], [-5.08, 1.09, 32.2], [-12.2, 3.61, 48.12], [-11.26, 1.78, 48.68], [-11.97, 0.89, 46.76], [-11.21, 4.88, 46.68], [-11.98, 3.9, 44.84], [-11.22, 1.86, 44.87], [-11.98, 0.89, 43.02], [-11.21, 4.88, 43.02], [-11.98, 3.91, 41.18], [-11.21, 1.87, 41.18], [-11.98, 0.89, 39.33], [-11.21, 4.88, 39.33], [-11.98, 3.91, 37.48], [-11.21, 1.87, 37.48], [-11.97, 0.79, 35.67], [-11.21, 4.79, 35.62], [-12.0, 3.69, 33.8], [-11.24, 1.65, 33.79], [-12.08, 0.44, 32.05], [-11.32, 4.44, 31.88], [-15.2, 5.62, 48.12], [-14.26, 3.79, 48.68], [-14.97, 2.91, 46.76], [-14.21, 0.86, 46.68], [-14.99, 5.92, 44.84], [-14.22, 3.87, 44.87], [-14.98, 2.9, 43.02], [-14.21, 0.86, 43.02], [-14.98, 5.92, 41.18], [-14.21, 3.88, 41.18], [-14.98, 2.9, 39.33], [-14.21, 0.86, 39.33], [-14.98, 5.92, 37.48], [-14.21, 3.88, 37.48], [-14.98, 2.82, 35.69], [-14.2, 0.78, 35.67], [-15.01, 5.73, 33.91], [-14.22, 3.69, 33.85], [-14.99, 2.59, 32.07], [-14.28, 0.47, 32.05]], "largest_force_eV_per_A": 0.028}, "run_times": ["structure search with the learned potential PET-MAD and D3 (264 atoms): 327 s on 16 vCPUs (Intel Xeon).", "r²SCAN+rVV10 potentials and edges of a bulk crystal in our DFT code, 2 runs (2 to 12 atoms): 5 to 9 s each on 16 vCPUs (AMD EPYC, Intel Xeon).", "HSE06 band edges of a bulk crystal in our DFT code, 2 runs (2 to 12 atoms): 9 to 22 s each on 16 vCPUs (AMD EPYC).", "r²SCAN+rVV10 relaxation of a slab in our DFT code (264 atoms): 942 s on 60 vCPUs (Intel Xeon).", "r²SCAN+rVV10 single point of a slab in our DFT code (264 atoms): 387 s on 60 vCPUs (Intel Xeon).", "r²SCAN+rVV10 relaxation of a slab in our DFT code, 2 runs (120 to 144 atoms): 161 to 856 s each on 16 vCPUs (Intel Xeon).", "r²SCAN+rVV10 single point of a slab in our DFT code, 2 runs (120 to 144 atoms): 83 to 339 s each on 16 vCPUs (Intel Xeon)."]}